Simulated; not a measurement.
{"formula": "YPtAl11", "space_group": "C2/m", "property": "orbital make-up of the electronic states", "method": {"name": "r²SCAN, with Löwdin's projections of the states", "program": "our DFT code", "known_error": "In our tests on 61 crystals, our DFT code and VASP agreed within 0.05 eV on a centre and 1 point on a share nine times in ten, but another choice of orbitals often changes a share by 10 to 60% of itself, and typically moves a centre by 0.1 eV, or by 0.3 for an early metal's d and 0.7 for a metal's p."}, "notes": ["Our DFT code projects the states on free atoms' orbitals, made orthogonal by Löwdin's method, and our own script averages over energy, so counts and shares are approximate.", "A shell's centre is the mean energy of the middle 80% of its filled states, over all its element's atoms, and its marks are the means around their 10% and 90% points. Its count includes its share of the bonds, so a formally empty shell has one too.", "Energies are from the Fermi level, and states are counted down to −12 eV, or −17 for Y 4d and Al 3p. A shell may have gaps between its marks, so its centre is a mean and needn't be a level. Weight in a distant band can pull a mark far out, and the centre too.", "Densities of states are of both spins, and are converged to about 5%, except beside narrow peaks and in dips. Those at the Fermi level are averaged over about 0.1 eV, so beside a steep edge they take in its tail.", "The rest of the states lies in shells that aren't named, such as most elements' outer s, or in no orbital, as between the atoms. Most metals' empty p shells aren't projected on, so their neighbours' counts and shares take in part of that weight.", "The d shell of Y is wide enough to take in part of the neighbours' states, so its weight in the filled states and at the Fermi level can be too high.", "These states are calculated without spin–orbit coupling, which would split Pt 5d."], "structure": {"cell": {"a": 5.174, "b": 12.655, "c": 7.127, "beta": 109.95}, "sites": [["Y", "2a", 0, 0, 0], ["Pt", "2d", 0, 0.5, 0.5], ["Al", "2c", 0, 0, 0.5], ["Al", "4e", 0.25, 0.25, 0], ["Al", "8j", 0.108, 0.3915, 0.2221], ["Al", "8j", 0.172, 0.1764, 0.3552]], "relaxed_in": "r²SCAN", "starting_structure": "a guess, made by putting other elements into a known structure and scaling its cell"}, "values": {"filled_shells": {"Y 4d": {"electrons_per_atom": 2.2, "centre_eV": -2.64, "lower_mark_eV": -6.6, "upper_mark_eV": -0.4}, "Pt 5d": {"electrons_per_atom": 9.0, "centre_eV": -5.0, "lower_mark_eV": -6.6, "upper_mark_eV": -2.7}, "Al 3p": {"electrons_per_atom": 2.1, "centre_eV": -4.51, "lower_mark_eV": -8.9, "upper_mark_eV": -1.0}}, "states_at_the_fermi_level_per_eV_per_atom": 0.44, "mean_states_per_eV_per_atom_in_ranges_from_the_fermi_level": {"−1.5 to 0 eV": 0.34, "−0.3 to 0 eV": 0.41, "0 to 0.3 eV": 0.43, "0 to 1.5 eV": 0.45}, "shares_at_the_fermi_level_percent": {"Al 3p": 50, "Y 4d": 13, "Pt 5d": 4, "the rest": 33}, "states_at_the_fermi_level_per_eV_per_atom_of_its_element": {"Y 4d": 0.76, "Pt 5d": 0.24, "Al 3p": 0.26}}, "ground_state": {"method": "r²SCAN", "program": "our DFT code", "energy_above_hull_meV_per_atom": 109, "magnetic_order": "none"}, "notes_on_the_results": {"notes": ["Within 1.5 eV of the Fermi level the density of states, per eV and atom and averaged over about 0.1 eV, is highest (0.50) at +1.25 eV. Within 1.5 eV of the Fermi level it is lowest (0.28) at −1.25 eV."]}, "run_times": {"this_property": ["Our DFT code, r²SCAN single point with density of states (13 atoms, 384 k-points, 2,250-point k-mesh for the density of states): 46 s on 16 vCPUs (AMD EPYC)."]}}